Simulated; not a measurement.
{"material": "Pm-3m TbMg(110) on Pnna SnWO₄(010)", "family": "metals on semiconductors and insulators", "design": {"substrate": "SnWO4", "film": "TbMg", "fit": 1}, "method": "Our DFT code. r²SCAN+rVV10 with PAW at 480 eV and a dipole correction, on two stoichiometric slabs that meet at one interface, in vacuum. A metal's slab is about 12 Å thick, and another's about 18 to 22 Å, or less in the densest crystals. The learned potential PET-MAD, with D3, thins the strained film, relaxes each slab's far face, and searches the placings of a few stored endings. It moves a magnetic metal, and some other magnets, only as a whole, and those thin as a usual metal does. For up to three pairs of endings, DFT then relaxes up to 6 Å on each side of the interface, with the rest of the film rigid, and the same atoms of each slab alone. The values are those of the pair with the highest work of separation less the cost of its two cuts, which is the potential's less what the bare slabs gain in DFT. Band edges are the unstrained bulk crystals' in HSE06, plus spin–orbit shifts from r²SCAN in VASP where an element is as heavy as Cu (in a magnet, only with Se, Br, Te or I). They are lined up by the atoms' potentials in each slab's middle, and followed to the interface along any field there. Where a metal's carriers enter r²SCAN's own bands, they are read just behind the relaxed atoms. The crystals were relaxed once beforehand in VASP's r²SCAN+rVV10, and PET-MAD ranked their faces.", "check_against_measurements": {"summary": "The barriers were compared with published measurements on 249 pairs, whatever face was measured and with a pair's two barriers related by its measured gap, and were 0.45 eV off for electrons and 0.53 for holes (root mean square), with the largest misses on wide gaps. Their differences between two substrates under one metal beat predicting none, though for electrons only narrowly without the gaps of over 5 eV, but those between two metals on one substrate didn't: they were 0.44 eV off against 0.38, though 70% of those measured at 0.2 eV or more had the right sign. The works were compared with those of 62 pairs, mostly from liquid drops on ceramics or glass and then raised by 28% (the median by which the solid metals' calculated surface energies exceed their liquids' measured surface tensions), and were 0.76 J/m² too high on average, most of all on nitrides, SiC and diamond, and their differences were worse than predicting none (1.04 against 0.54 J/m²). The dipole is unchecked. Where two metals' barriers were calculated to differ by 0.65 eV or more, the measured difference was typically a third of that, so a ranking of metals is the calculation's, and may not hold in real contacts. The 25 electron barriers that were calculated at 0.6 eV or less, with 1.5 eV or more for holes, were 0.5 eV too low on average. About a fifth of the library was added after this comparison: most of its magnets, ordered alloys and semimetals, every crystal of over 24 atoms, and those with Pr, Nd or a noble gas. Eleven electron barriers with those metals, seven of them Cr's, were then 0.77 eV off, or 0.43 without Cr on BN, which was 2.2 eV too low. Three more were stopped unfinished.", "properties": {"electron barrier": {"bar": "missed, with an error in a change of substrate of 0.63 eV, against a bar of 0.40 and 1.31 for predicting no change", "least_change_taken_as_resolved": "0.65 eV"}, "hole barrier": {"bar": "missed, with an error in a change of substrate of 0.80 eV, against a bar of 0.40 and 1.71 for predicting no change", "least_change_taken_as_resolved": "0.8 eV"}}, "failed": {"a barrier's change between two metals on one substrate": "an error of 0.44 eV, against a bar of 0.40 and 0.38 for predicting no change", "work of separation": "an error in a change of 1.04 J/m², against a bar of 0.45 and 0.54 for predicting no change"}}, "known_limit": "Against measurements of liquid metals on crystals with a gap, this method's works of separation did worse than predicting no change. They are those of ideal, clean faces, and can be many times the measured ones, above all on diamond, SiC and nitrides. Where our DFT code holds a lanthanide's 4f shell in the core, it uses pslibrary's PAW files with an added f projector. That projector was set by agreement with VASP, so a repeat in VASP isn't wholly independent.", "no_result": "In the learned potential PET-MAD the two crystals' atoms mix at once, so the search found no abrupt interface.", "run_times": ["HSE06 band edges of a bulk crystal in our DFT code (24 atoms): 11 s on 60 vCPUs (AMD EPYC).", "r²SCAN+rVV10 potentials and edges of a bulk crystal in our DFT code (24 atoms): 9 s on 16 vCPUs (AMD EPYC)."]}